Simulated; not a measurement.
{"reaction": "Hf(N(CH3)2)4 + Al(CH3)2Cl → Hf(N(CH3)2)3Cl + Al(N(CH3)2)(CH3)2", "what": "Exchange of ligands in the gas: N(CH3)2 on Hf changes places with Cl on the Al of Al(CH3)2Cl.", "about": "One reaction of two uncharged molecules in the gas. The first is a precursor for atomic layer or chemical vapour deposition, a fragment of one or the product of its earlier exchanges, and the other a co-reactant, etchant, by-product or radical that it may meet. Such reactions run where doses overlap, and are only analogues of those on a surface. The reaction was listed by rule, so the same pair may react faster in another way, and its molecules may never have been made. Each is taken as a monomer, though some, such as BH3 and many of Al's, dimerise. Formulas show which atoms are joined, and no multiple bonds.", "method": {"program": "PySCF 2.15.1, in Gaussian basis sets with density fitting. Elements beyond Kr have scalar-relativistic core potentials, and lighter ones no relativity.", "search": "The learned potential OrbMol-v2 searched each molecule's shapes, conformers and spins. It sought the path from random guesses with the bonds half made, and by drawing the free molecules together, and followed each saddle down on both sides. Isomers of one complex are taken to interconvert freely.", "structures": "The lowest few forms of each molecule and the lowest path's saddles were relaxed in ωB97X-D3(BJ), in def2-TZVP with def2-SVP on C and H. So were that path's intermediates, and the reactants' complex and the deepest one where the potential binds them by over 34 kJ/mol, in one whole spin. That functional also gave the harmonic vibrations (by finite differences), the dipoles, the Mayer bond orders and the Hirshfeld charges, whose free atoms are spherical, spin-restricted Hartree–Fock ones.", "energies": "Single points on those structures in def2-TZVPD, with no counterpoise correction. ωB97M-V is the main method, and each molecule has the spin that is lowest in it. Open shells are unrestricted, and so is a singlet saddle, pair's complex or molecule with a partly filled d shell, where ωB97X-D3(BJ) finds that lower. Those states were tested for stability only in that functional, from which the others start. The d⁰ molecules of Cr, Ru and Os were tested too, unless a doubt says otherwise, but are taken as open shells only where all four functionals prefer that by 8 kJ/mol or more, since exact exchange favours it. Other singlet molecules are restricted and untested. r²SCAN has no exact exchange, and usually puts barriers too low. Spin–orbit coupling is left out, but for the levels of free O, OH and halogen atoms, which are from separate first-order PBE0 runs in our DFT code.", "thermal_terms": "Ideal gases at 1 bar, of rigid rotors with unscaled harmonic vibrations, each in one conformer. The entropy of modes under about 100 cm⁻¹ is damped by Grimme's formula. All the methods share these terms.", "rates": "Transition-state theory from the free reactants over each saddle, with Eckart's tunnelling. That is in series with their meeting, as hard spheres 5 Å across, and with the products' parting, by detailed balance with such a meeting (or for a single product, with its falling apart at kT/h). They're forward rates, in the limit of high pressure, with any complex in a steady state. An error of 10 kJ/mol changes one eightfold at 300 °C. The shared entropies' error can be tenfold too, and isn't in the spread."}, "known_errors": ["Against measurements on small molecules, ωB97M-V missed three of our five marks. Its reaction enthalpies are off by 7 kJ/mol on average (8%) in 27 cases with no transition metal, which passed, and by 20 (24%) in 14 with one, which missed. Its 16 rates of abstraction are off threefold on average, which passed. Its 12 other rates are off twentyfold, and their changes between like cases by 106%, which missed. The worst are its only two of transition metals: Ti(NMe2)4 with NH3 is ten million times too slow, for no known reason, and Fe(CO)4 with H2, which changes spin, 20,000 times too fast. Its 20 activation energies are off by 7 kJ/mol (42%), which missed. In that order CCSD(T), which lacks that Ti case, is off by 6%, 16%, elevenfold, eightfold and 21%. Four more cases have no calculated rate. Nearly all the rates are of silanes and germanes, and none is of Mo, W, Ru, Rh or Ir, nor of an exchange between centres, a silylation, an addition to an oxo or a transfer of O.", "In 47 random cases with a rate, most of them small, a separate search from other random starts gave one over ten times higher in 1 (2%), by 300,000 times, and over ten times lower in 2.", "DFT refines only the potential's lowest saddle for a stage, unless that fails. "], "molecules": {"Hf(N(CH3)2)4": {"spin": "singlet", "reacting_bonds": ["Hf–N 2.05 Å, order 1.04"], "charges_e": ["Hf +0.70"], "dipole_D": 0.01, "symmetry_number": 2}, "Al(CH3)2Cl": {"spin": "singlet", "reacting_bonds": ["Al–Cl 2.11 Å, order 1.14"], "charges_e": ["Al +0.58"], "dipole_D": 2.18, "symmetry_number": 2}, "Hf(N(CH3)2)3Cl": {"spin": "singlet", "reacting_bonds": ["Hf–Cl 2.41 Å, order 1.01"], "charges_e": ["Hf +0.65"], "dipole_D": 3.08, "symmetry_number": 3}, "Al(N(CH3)2)(CH3)2": {"spin": "singlet", "reacting_bonds": ["Al–N 1.78 Å, order 1.14"], "charges_e": ["Al +0.57"], "dipole_D": 0.17, "symmetry_number": 2}}, "reaction_enthalpy_at_298_K_kJ_mol": {"ωB97M-V": -42.3, "PW6B95-D3(BJ)": -44.0, "PBE0-D3(BJ)": -41.3, "r²SCAN-D4": -44.9, "range": "3.6 kJ/mol, 8% of their mean size", "signs": "agree"}, "of_which_zero_point_kJ_mol": 5.6, "reaction_entropy_at_298_K_J_mol_K": -17.2, "ωB97M-V_reaction_free_energy_at_1_bar_kJ_mol": {"100 °C": -36.4, "200 °C": -35.5, "300 °C": -34.8, "400 °C": -34.1}, "paths": [{"whole_spin": "singlet", "tries": 100, "path": "The lowest found. A lower one may exist.", "stages": [{"no_saddle_in_DFT": "On the potential the free reactants can fall together into an intermediate with both the old and the new bonds with no barrier. ωB97X-D3(BJ) single points at 24 places on that approach, from +8 to -202 kJ/mol over those molecules in their lowest spins, rise by 5 kJ/mol, so there may be a barrier of up to about that, but a search from their top found no saddle of this reaction."}, {"no_barrier": "On the potential the free products can fall together into an intermediate with both the old and the new bonds with no barrier. ωB97X-D3(BJ) single points at 26 places on that approach, from +8 to -155 kJ/mol over those molecules in their lowest spins, show none over 4 kJ/mol, though one between two of them wouldn't show, and that functional and basis tend to bind more than ωB97M-V does."}], "lowest_complexes_found": [{"what": "the products' complex", "enthalpy_over_the_free_reactants_at_298_K_kJ_mol": {"ωB97M-V": -218.3, "PW6B95-D3(BJ)": -217.3, "PBE0-D3(BJ)": -208.1, "r²SCAN-D4": -206.5, "range": "11.8 kJ/mol, 6% of their mean size", "signs": "agree"}, "entropy_at_298_K_J_mol_K": -247.1, "parting": ["Hf–N 2.31 Å, order 0.54", "Al–Cl 4.86 Å, order 0.00"], "forming": ["Hf–Cl 2.45 Å, order 0.99", "Al–N 1.94 Å, order 0.59"], "other_bonds_between_the_two": ["N–Al 1.94 Å, order 0.55"], "charge_on_the_first_reactants_atoms_e": 0.29}, {"what": "an intermediate with both the old and the new bonds", "enthalpy_over_the_free_reactants_at_298_K_kJ_mol": {"ωB97M-V": -168.9, "PW6B95-D3(BJ)": -169.7, "PBE0-D3(BJ)": -163.5, "r²SCAN-D4": -163.7, "range": "6.2 kJ/mol, 4% of their mean size", "signs": "agree"}, "entropy_at_298_K_J_mol_K": -219.7, "parting": ["Hf–N 2.25 Å, order 0.56", "Al–Cl 2.26 Å, order 0.70"], "forming": ["Hf–Cl 2.72 Å, order 0.43", "Al–N 1.93 Å, order 0.59"], "charge_on_the_first_reactants_atoms_e": 0.14}, {"what": "the reactants' complex", "enthalpy_over_the_free_reactants_at_298_K_kJ_mol": {"ωB97M-V": -133.3, "PW6B95-D3(BJ)": -137.5, "PBE0-D3(BJ)": -126.9, "r²SCAN-D4": -127.7, "range": "10.6 kJ/mol, 8% of their mean size", "signs": "agree"}, "entropy_at_298_K_J_mol_K": -233.5, "parting": ["Hf–N 2.25 Å, order 0.58", "Al–Cl 2.16 Å, order 1.00"], "forming": ["Hf–Cl 3.82 Å, order 0.07", "Al–N 1.94 Å, order 0.56"], "other_bonds_between_the_two": ["Hf–C 2.80 Å, order 0.24"], "charge_on_the_first_reactants_atoms_e": 0.18}]}], "rates": {"no_saddle": "The methods enter only by the reaction's free energy, so their agreement says nothing of the rate's error.", "°C": [100, 200, 300, 400], "log10_rate_constant_cm3_per_molecule_and_s": {"hard spheres": [-9.6, -9.5, -9.5, -9.5]}, "ωB97M-V_log10_chance_per_collision": [0.0, 0.0, 0.0, 0.0], "ωB97M-V_limited_at_300_°C_by": "the reactants' meeting, so this is only a ceiling, and the need to line up can make the real rate far lower"}, "doubts": ["Some of these results are doubtful; see the notes after them."], "notes_on_the_results": {"doubts": ["A stage of the singlet path has no saddle in DFT, and its rate takes that stage to be no bottleneck.", "At 100 °C and 1 bar a complex's free energy in ωB97M-V is 91 kJ/mol under both the free reactants' and the products'. So once collisions have cooled it the pair can be held there, and the products may come far more slowly than this rate, which counts only free reactants."]}, "run_times": ["search over shapes, conformers and spins, with the learned potential OrbMol-v2, 2 runs (29 to 37 atoms): 64 to 169 s each on 16 vCPUs (AMD EPYC, Intel Xeon).", "ωB97X-D3(BJ) relaxations and vibrations, and single points in four functionals, in PySCF, 2 runs (29 to 37 atoms): 2,570 to 4,979 s each on 16 vCPUs (AMD EPYC, Intel Xeon).", "search over shapes, conformers and spins, with the learned potential OrbMol-v2, 2 runs (10 to 18 atoms): 28 to 38 s each on 4 vCPUs (AMD EPYC).", "ωB97X-D3(BJ) relaxations and vibrations, and single points in four functionals, in PySCF (10 atoms): 141 s on 4 vCPUs (AMD EPYC).", "ωB97X-D3(BJ) relaxations and vibrations, and single points in four functionals, in PySCF (18 atoms): 494 s on 8 vCPUs (Intel Xeon).", "search for a reaction's path, with the learned potential OrbMol-v2 (47 atoms): 3,454 s on 16 vCPUs (AMD EPYC).", "ωB97X-D3(BJ) single points along a path, and a saddle search from its top, in PySCF (47 atoms): 56,212 s on 32 vCPUs (AMD EPYC).", "ωB97X-D3(BJ) single points along a path, in PySCF (47 atoms): 3,833 s on 32 vCPUs (Intel Xeon).", "ωB97X-D3(BJ) relaxation of a complex, its vibrations, and single points in four functionals, in PySCF, 3 runs (47 atoms): 11,785 to 18,596 s each on 32 vCPUs (AMD EPYC, Intel Xeon)."]}